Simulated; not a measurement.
{"reaction": "Sc(Me-amd)Cp2 + CH3 → Sc(CH3NC(CH3)NCH2)Cp2 + CH4", "what": "Abstraction in the gas: CH3 takes H from C.", "abbreviations": {"Me-amd": "N,N'-dimethylacetamidinate, C4H9N2", "Cp": "cyclopentadienyl, C5H5"}, "about": "One reaction of two uncharged molecules in the gas. The first is a precursor for atomic layer or chemical vapour deposition, a fragment of one or the product of its earlier exchanges, and the other a co-reactant, etchant, by-product or radical that it may meet. Such reactions run where doses overlap, and are only analogues of those on a surface. The reaction was listed by rule, so the same pair may react faster in another way, and its molecules may never have been made. Each is taken as a monomer, though some, such as BH3 and many of Al's, dimerise. Formulas show which atoms are joined, and no multiple bonds.", "method": {"program": "PySCF 2.15.1, in Gaussian basis sets with density fitting. Elements beyond Kr have scalar-relativistic core potentials, and lighter ones no relativity.", "search": "The learned potential OrbMol-v2 searched each molecule's shapes, conformers and spins. It sought the path from random guesses with the bonds half made, and by drawing the free molecules together, and followed each saddle down on both sides. Isomers of one complex are taken to interconvert freely.", "structures": "The lowest few forms of each molecule and the lowest path's saddles were relaxed in ωB97X-D3(BJ), in def2-TZVP with def2-SVP on C and H. So were that path's intermediates, and the reactants' complex and the deepest one where the potential binds them by over 34 kJ/mol, in one whole spin. That functional also gave the harmonic vibrations (by finite differences), the dipoles, the Mayer bond orders and the Hirshfeld charges, whose free atoms are spherical, spin-restricted Hartree–Fock ones.", "energies": "Single points on those structures in def2-TZVPD, with no counterpoise correction. ωB97M-V is the main method, and each molecule has the spin that is lowest in it. Open shells are unrestricted, and so is a singlet saddle, pair's complex or molecule with a partly filled d shell, where ωB97X-D3(BJ) finds that lower. Those states were tested for stability only in that functional, from which the others start. The d⁰ molecules of Cr, Ru and Os were tested too, unless a doubt says otherwise, but are taken as open shells only where all four functionals prefer that by 8 kJ/mol or more, since exact exchange favours it. Other singlet molecules are restricted and untested. r²SCAN has no exact exchange, and usually puts barriers too low. Spin–orbit coupling is left out, but for the levels of free O, OH and halogen atoms, which are from separate first-order PBE0 runs in our DFT code.", "thermal_terms": "Ideal gases at 1 bar, of rigid rotors with unscaled harmonic vibrations, each in one conformer. The entropy of modes under about 100 cm⁻¹ is damped by Grimme's formula. All the methods share these terms.", "rates": "Transition-state theory from the free reactants over each saddle, with Eckart's tunnelling. That is in series with their meeting, as hard spheres 5 Å across, and with the products' parting, by detailed balance with such a meeting (or for a single product, with its falling apart at kT/h). They're forward rates, in the limit of high pressure, with any complex in a steady state. An error of 10 kJ/mol changes one eightfold at 300 °C. The shared entropies' error can be tenfold too, and isn't in the spread."}, "known_errors": ["Against measurements on small molecules, ωB97M-V missed three of our five marks. Its reaction enthalpies are off by 7 kJ/mol on average (8%) in 27 cases with no transition metal, which passed, and by 20 (24%) in 14 with one, which missed. Its 16 rates of abstraction are off threefold on average, which passed. Its 12 other rates are off twentyfold, and their changes between like cases by 106%, which missed. The worst are its only two of transition metals: Ti(NMe2)4 with NH3 is ten million times too slow, for no known reason, and Fe(CO)4 with H2, which changes spin, 20,000 times too fast. Its 20 activation energies are off by 7 kJ/mol (42%), which missed. In that order CCSD(T), which lacks that Ti case, is off by 6%, 16%, elevenfold, eightfold and 21%. Four more cases have no calculated rate. Nearly all the rates are of silanes and germanes, and none is of Mo, W, Ru, Rh or Ir, nor of an exchange between centres, a silylation, an addition to an oxo or a transfer of O.", "In 47 random cases with a rate, most of them small, a separate search from other random starts gave one over ten times higher in 1 (2%), by 300,000 times, and over ten times lower in 2.", "DFT refines only the potential's lowest saddle for a stage, unless that fails. "], "molecules": {"Sc(Me-amd)Cp2": {"spin": "singlet", "reacting_bonds": ["C–H 1.11 Å, order 0.94"], "charges_e": ["Sc +0.42", "C -0.06"], "dipole_D": 2.59, "symmetry_number": 1}, "CH3": {"spin": "doublet", "dipole_D": 0.0, "symmetry_number": 6}, "Sc(CH3NC(CH3)NCH2)Cp2": {"spin": "doublet", "charges_e": ["Sc +0.42"], "dipole_D": 2.04, "symmetry_number": 1}, "CH4": {"spin": "singlet", "reacting_bonds": ["C–H 1.10 Å, order 1.00"], "dipole_D": 0.0, "symmetry_number": 12}}, "reaction_enthalpy_at_298_K_kJ_mol": {"ωB97M-V": -81.9, "PW6B95-D3(BJ)": -92.5, "PBE0-D3(BJ)": -85.6, "r²SCAN-D4": -84.0, "range": "10.6 kJ/mol, 12% of their mean size", "signs": "agree"}, "of_which_zero_point_kJ_mol": 4.9, "reaction_entropy_at_298_K_J_mol_K": -16.9, "ωB97M-V_reaction_free_energy_at_1_bar_kJ_mol": {"100 °C": -76.0, "200 °C": -74.8, "300 °C": -73.6, "400 °C": -72.5}, "paths": [{"whole_spin": "doublet", "tries": 224, "path": "The lowest found. A lower one may exist.", "stages": [{"saddle_between": "the reactants' complex and the products' complex, by descents on the potential, whose saddle is like this one", "imaginary_mode_cm-1": "1452i", "enthalpy_over_the_free_reactants_at_298_K_kJ_mol": {"ωB97M-V": 29.1, "PW6B95-D3(BJ)": 15.2, "PBE0-D3(BJ)": 11.4, "r²SCAN-D4": 9.8, "range": "19.3 kJ/mol, 118% of their mean size", "signs": "agree"}, "of_which_zero_point_kJ_mol": -1.0, "entropy_at_298_K_J_mol_K": -154.5, "parting": ["C–H 1.26 Å, order 0.62"], "forming": ["C–H 1.49 Å, order 0.42"], "charge_on_the_first_reactants_atoms_e": 0.04, "spin_on_them": 0.43, "structure_Å": "Sc 0.00 0.00 0.00; C 3.38 0.64 0.30; H 3.46 0.42 -0.78; H 3.84 1.63 0.46; H 3.99 -0.11 0.83; N 1.99 0.60 0.68; C 1.56 0.87 1.90; C 2.45 1.26 3.05; H 2.18 2.26 3.41; H 2.32 0.56 3.88; H 3.51 1.27 2.77; N 0.24 0.75 2.04; C -0.40 0.89 3.29; H -1.50 0.92 3.18; H -0.06 1.73 3.91; H -0.19 -0.13 4.01; C -0.37 1.00 -2.22; H 0.06 0.52 -3.10; C -1.66 0.75 -1.68; H -2.38 0.03 -2.06; C -1.82 1.58 -0.54; H -2.70 1.61 0.11; C -0.65 2.36 -0.39; H -0.45 3.07 0.40; C 0.24 2.01 -1.43; H 1.24 2.41 -1.57; C -0.44 -2.15 -1.14; H -0.71 -2.13 -2.20; C -1.35 -2.06 -0.06; H -2.44 -1.97 -0.14; C -0.61 -2.11 1.14; H -1.01 -2.05 2.16; C 0.76 -2.22 0.80; H 1.60 -2.25 1.50; C 0.86 -2.24 -0.61; H 1.79 -2.30 -1.19; C 0.17 -1.35 4.77; H 0.86 -1.86 4.09; H 0.63 -0.98 5.69; H -0.78 -1.87 4.92"}], "lowest_complexes_found": [{"what": "the reactants' complex", "enthalpy_over_the_free_reactants_at_298_K_kJ_mol": {"ωB97M-V": -6.6, "PW6B95-D3(BJ)": -6.3, "PBE0-D3(BJ)": -6.0, "r²SCAN-D4": -5.1, "range": "1.5 kJ/mol, of values near zero", "signs": "agree"}, "entropy_at_298_K_J_mol_K": -115.1, "parting": ["C–H 1.11 Å, order 0.94"], "forming": ["C–H 3.45 Å, order 0.00"], "charge_on_the_first_reactants_atoms_e": -0.02, "spin_on_them": 0.03}]}], "rates": {"°C": [100, 200, 300, 400], "log10_rate_constant_cm3_per_molecule_and_s": {"ωB97M-V": [-18.0, -17.2, -16.7, -16.2], "PW6B95-D3(BJ)": [-16.1, -15.7, -15.4, -15.2], "PBE0-D3(BJ)": [-15.6, -15.3, -15.1, -14.9], "r²SCAN-D4": [-15.4, -15.2, -14.9, -14.7], "range": [2.6, 2.0, 1.8, 1.5]}, "ωB97M-V_log10_chance_per_collision": [-8.7, -8.0, -7.5, -7.1], "ωB97M-V_limited_at_300_°C_by": "a saddle", "ωB97M-V_tunnelling_factor_at_the_highest_saddle": [4.2, 2.4, 1.8, 1.5]}, "run_times": ["search over shapes, conformers and spins, with the learned potential OrbMol-v2, 2 runs (35 to 36 atoms): 279 to 373 s each on 16 vCPUs (AMD EPYC).", "ωB97X-D3(BJ) relaxations and vibrations, and single points in four functionals, in PySCF, 2 runs (35 to 36 atoms): 10,709 to 16,741 s each on 16 vCPUs (AMD EPYC, Intel Xeon).", "search over shapes, conformers and spins, with the learned potential OrbMol-v2, 2 runs (4 to 5 atoms): 9 to 13 s each on 4 vCPUs (AMD EPYC, Intel Xeon).", "ωB97X-D3(BJ) relaxations and vibrations, and single points in four functionals, in PySCF, 2 runs (4 to 5 atoms): 15 to 17 s each on 4 vCPUs (AMD EPYC).", "search for a reaction's path, with the learned potential OrbMol-v2, 2 runs (40 atoms): 2,501 to 2,813 s each on 16 vCPUs (AMD EPYC).", "ωB97X-D3(BJ) saddle search and vibrations, and single points in four functionals, in PySCF (40 atoms): 18,307 s on 16 vCPUs (AMD EPYC).", "ωB97X-D3(BJ) relaxation of a complex, its vibrations, and single points in four functionals, in PySCF (40 atoms): 12,333 s on 16 vCPUs (AMD EPYC)."]}